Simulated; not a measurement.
{"formula": "Y4RhSnGe4", "space_group": "C2/m", "property": "Bader charges", "method": {"name": "r²SCAN, with Bader's analysis of the density", "program": "our DFT code", "known_error": "In our tests on over 100 crystals, our DFT code's and VASP's mean charges of an element differed by 0.01 e in the median, and by about 0.3 e at most, in perchlorates, where our DFT code's match a calculation with all the electrons."}, "notes": ["Sites are numbered by element in the order of the structure's list, and are given only where an element's atoms differ by 0.05 e or more.", "A Bader charge is not an oxidation state: in a salt it's usually smaller, and in an alloy it also counts how the atoms share the space.", "Our own script averages the atoms' charges, and gives any maximum of the density on a bond between two like atoms of a non-metal or metalloid to those atoms.", "Electrons between the atoms, as in an electride, count as an atom's unless the density has a maximum there.", "The values leave out spin–orbit coupling."], "values": {"mean_charges_e": {"Y": 1.6, "Rh": -1.01, "Sn": -0.63, "Ge": -1.19}, "charges_of_unlike_sites_e": {"Y1": 1.56, "Y2": 1.65, "Y3": 1.6, "Y4": 1.6, "Sn1": -0.68, "Sn2": -0.58, "Ge1": -1.38, "Ge2": -1.18, "Ge3": -1.67, "Ge4": -0.53}, "mean_basin_volumes_Å3": {"Y": 16.4, "Rh": 21.4, "Sn": 30.1, "Ge": 24.9}}, "structure": {"cell": {"a": 20.336, "b": 4.238, "c": 10.398, "beta": 104.62}, "sites": [["Y", "4i", 0.277, 0, 0.1555], ["Y", "4i", 0.3726, 0, 0.5071], ["Y", "4i", 0.3725, 0, 0.86], ["Y", "4i", 0.457, 0, 0.2246], ["Rh", "4i", 0.2402, 0, 0.6026], ["Sn", "2a", 0, 0, 0], ["Sn", "2c", 0, 0, 0.5], ["Ge", "4i", 0.0624, 0, 0.2818], ["Ge", "4i", 0.1356, 0, 0.6935], ["Ge", "4i", 0.1474, 0, 0.9508], ["Ge", "4i", 0.1963, 0, 0.351]], "relaxed_in": "r²SCAN", "starting_structure": "a guess, made by putting other elements into another crystal's structure, and relaxing or resizing it with learned potentials"}, "ground_state": {"method": "r²SCAN", "program": "our DFT code", "energy_above_hull_meV_per_atom": 0, "magnetic_order": "none"}, "run_times": {"this_property": ["Our DFT code, r²SCAN single point with Bader charges (20 atoms, 192 k-points): 47 s on 16 vCPUs (Intel Xeon)."]}}